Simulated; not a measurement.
{"material": "amorphous Si₉₁Ti₉ oxynitride with 18% N", "family": "silicate, aluminate and oxynitride glasses", "design": {"Al": 0, "Mg": 0, "Sr": 0, "La": 0, "Y": 0, "Sc": 0, "Ta": 0, "Ti": 9, "nitrogen": 18}, "nominal_atomic_percent": {"Si": 32.1, "Ti": 3.17, "O": 53.07, "N": 11.65}, "method": "One small cell of this glass, which a learned potential quenched from the melt. r²SCAN in the DFT code relaxed the atoms without spin, in a cell whose volume the potential had set, and HSE06 was run on the result. A gap lies between a cell's highest filled and lowest empty levels at Γ, so tail and defect states count. The formation energy is from the elements' crystals and O₂ and N₂ molecules, with no correction. The quench is many orders of magnitude faster than any real melt's, and the glass has no hydrogen or pores, so a deposited film may be denser or lighter. This composition may crystallise, unmix or lose nitrogen when it is really melted.", "check_against_measurements": "None of these values has been checked against measurements.", "atoms_in_the_cell": {"N": 10, "O": 43, "Si": 27, "Ti": 2}, "shows_crystalline_order": false, "formation_energy_ev_per_atom": -2.486, "r2scan_gap_ev": 1.534, "hse06_gap_ev": 2.677, "relaxation": {"converged": true, "steps": 4, "energy_change_ev": -0.089, "largest_force_left_ev_per_angstrom": 0.056}, "structure_from_the_learned_potential": {"cubic_cell_side_angstrom": 10.501, "positions_angstrom": {"N": [[5.644, 4.381, 10.014], [1.612, 2.457, 7.607], [7.74, 4.439, 4.849], [9.511, 6.557, 5.818], [5.756, 2.174, 8.426], [4.295, 4.258, 1.957], [7.085, 3.815, 1.964], [2.711, 9.512, 3.948], [1.634, 4.965, 5.78], [10.174, 5.564, 3.597]], "O": [[4.276, 7.492, 6.052], [9.404, 6.173, 8.633], [8.054, 8.209, 7.655], [1.292, 1.812, 10.22], [1.641, 7.49, 5.217], [4.057, 5.784, 8.182], [3.386, 5.891, 0.275], [7.892, 1.135, 1.07], [8.235, 1.978, 6.262], [5.012, 1.876, 1.234], [7.576, 9.423, 9.981], [5.285, 7.934, 3.519], [0.719, 4.357, 9.387], [1.096, 7.024, 9.737], [2.247, 10.392, 1.35], [0.015, 8.978, 4.248], [7.676, 2.007, 3.737], [1.564, 4.622, 1.857], [1.708, 2.193, 5.277], [9.653, 3.329, 1.737], [3.858, 0.968, 6.803], [3.206, 3.537, 9.541], [0.235, 8.181, 7.589], [1.558, 10.238, 6.268], [0.598, 0.671, 3.196], [3.129, 1.706, 3.001], [9.942, 5.694, 0.767], [9.298, 9.717, 1.89], [3.521, 0.667, 9.676], [5.597, 7.812, 8.518], [7.502, 4.112, 7.604], [1.29, 9.704, 9.493], [2.924, 8.157, 8.199], [3.05, 6.551, 2.951], [7.999, 3.166, 10.017], [6.118, 10.151, 7.913], [7.714, 6.914, 3.561], [6.918, 8.951, 1.864], [9.964, 3.68, 6.434], [6.122, 6.363, 1.521], [6.168, 0.795, 5.683], [5.369, 2.961, 3.863], [8.592, 10.418, 4.456]], "Si": [[3.014, 5.383, 1.827], [7.648, 1.076, 5.059], [2.255, 1.237, 6.513], [1.61, 3.03, 9.177], [1.088, 3.471, 6.204], [2.211, 0.337, 2.914], [6.938, 3.438, 3.648], [4.243, 7.352, 7.676], [0.024, 5.798, 9.753], [4.063, 5.017, 9.582], [8.368, 3.61, 6.293], [7.9, 9.968, 1.03], [6.863, 8.878, 8.567], [5.845, 4.769, 1.258], [5.468, 0.933, 7.175], [1.422, 9.137, 5.031], [6.807, 3.478, 8.938], [9.82, 10.146, 3.381], [1.401, 8.27, 8.732], [6.551, 7.545, 2.598], [2.048, 0.346, 10.332], [9.374, 7.269, 7.392], [4.38, 2.647, 2.581], [0.629, 6.085, 5.113], [8.222, 2.777, 1.1], [8.673, 5.906, 4.425], [10.438, 4.781, 2.055]], "Ti": [[4.584, 2.085, 9.969], [3.659, 7.762, 4.259]]}}, "structure_relaxed_by_dft": {"cubic_cell_side_angstrom": 10.501, "positions_angstrom": {"N": [[5.632, 4.376, 10.009], [1.623, 2.458, 7.6], [7.766, 4.431, 4.849], [9.524, 6.552, 5.825], [5.774, 2.169, 8.429], [4.289, 4.271, 1.974], [7.065, 3.824, 1.974], [2.7, 9.508, 3.926], [1.654, 4.95, 5.766], [10.177, 5.554, 3.609]], "O": [[4.285, 7.503, 6.065], [9.417, 6.163, 8.632], [8.054, 8.2, 7.668], [1.276, 1.82, 10.232], [1.657, 7.496, 5.215], [4.032, 5.785, 8.183], [3.372, 5.891, 0.281], [7.871, 1.133, 1.082], [8.22, 1.976, 6.243], [5.018, 1.907, 1.216], [7.571, 9.418, 9.992], [5.276, 7.928, 3.531], [0.722, 4.358, 9.386], [1.1, 7.019, 9.744], [2.264, 10.393, 1.336], [0.004, 8.969, 4.25], [7.665, 2.018, 3.717], [1.556, 4.624, 1.866], [1.736, 2.186, 5.273], [9.636, 3.323, 1.743], [3.871, 0.965, 6.805], [3.203, 3.534, 9.544], [0.231, 8.176, 7.611], [1.566, 10.239, 6.251], [0.608, 0.661, 3.185], [3.143, 1.708, 2.994], [9.935, 5.687, 0.768], [9.303, 9.721, 1.881], [3.495, 0.73, 9.655], [5.596, 7.805, 8.529], [7.53, 4.105, 7.615], [1.288, 9.706, 9.495], [2.923, 8.165, 8.204], [3.043, 6.556, 2.952], [7.996, 3.161, 10.026], [6.129, 10.147, 7.902], [7.711, 6.91, 3.56], [6.908, 8.955, 1.879], [9.984, 3.667, 6.436], [6.111, 6.365, 1.531], [6.165, 0.782, 5.652], [5.365, 2.955, 3.875], [8.591, 10.426, 4.432]], "Si": [[3.0, 5.385, 1.84], [7.643, 1.081, 5.031], [2.265, 1.235, 6.511], [1.589, 3.023, 9.17], [1.111, 3.464, 6.192], [2.221, 0.341, 2.905], [6.927, 3.448, 3.662], [4.237, 7.353, 7.677], [0.026, 5.797, 9.76], [4.042, 5.023, 9.585], [8.397, 3.596, 6.299], [7.897, 9.964, 1.038], [6.861, 8.87, 8.568], [5.828, 4.772, 1.257], [5.482, 0.924, 7.153], [1.417, 9.13, 5.024], [6.815, 3.48, 8.937], [9.828, 10.141, 3.376], [1.404, 8.264, 8.742], [6.545, 7.541, 2.608], [2.032, 0.364, 10.326], [9.378, 7.263, 7.396], [4.394, 2.653, 2.581], [0.65, 6.075, 5.123], [8.198, 2.783, 1.115], [8.678, 5.912, 4.434], [10.43, 4.784, 2.067]], "Ti": [[4.585, 2.111, 9.953], [3.653, 7.758, 4.257]]}}, "run_times": ["a learned potential's quench at 7 K/ps in LAMMPS, 4 melts to a run, 4 runs (397 to 405 atoms): 3,487 to 3,908 s each on 4 vCPUs (AMD EPYC).", "a learned potential's quench of 6 small cells in LAMMPS (82 atoms): 182 s on 4 vCPUs (Intel Xeon).", "r²SCAN relaxation, 6 runs (77 to 82 atoms): 18 to 75 s each on 16 vCPUs (AMD EPYC, Intel Xeon).", "r²SCAN single point, 6 runs (77 to 82 atoms): 5 to 18 s each on 16 vCPUs (AMD EPYC, Intel Xeon).", "HSE06 single point, 6 runs (77 to 82 atoms): 13 to 32 s each on 16 vCPUs (AMD EPYC, Intel Xeon)."]}